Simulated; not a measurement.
{"film": "amorphous In–Ga–Zn oxide (In:Ga:Zn = 3:1:2)", "defect": "one F in place of an O", "series": "F atoms in place of O in amorphous In–Ga–Zn oxide (In:Ga:Zn = 3:1:2), from site to site", "method": "Plane-wave PAW DFT in our DFT code, at the one k-point (¼, ¼, ¼) and at the film's own fixed lattice. r²SCAN found the structures, with the middle of a smooth cutoff at 330 eV in the searches and then at 540 eV. HSE06, DD-PBE0 and HISS are single points at those structures, at 510 eV. DD-PBE0 has 1/ε∞ = 0.26 of exact exchange, by the film's calculated ε∞, and HISS is a double range-separated hybrid. An even number of electrons was relaxed without spin, and then tested for a lower magnetic state in r²SCAN, but not in the hybrids. \"HSE06, relaxed\" is no single point, but has each structure converged again in HSE06. At each charge DFT relaxed starting structures about the site. Where a first round of those gave a form of the wanted sort, with an even number of electrons, a learned potential proposed more. The lowest form of that sort was taken, which needn't be the lowest in the cell. Where hops were searched, it then settled, step by step, into any lower minimum that it reaches with its charge kept, either over less than 0.2 eV or, if that minimum is no hop away, by a way no higher than its lowest hop. The film wasn't annealed about it. At +1 it's the ion F⁻ at the chosen O's site, or within 2.5 Å of it. At −1, r²SCAN searched for a form that traps two further electrons on metals, of which one lies within 4.2 Å of that site or of the ion. Where there is none, or the level (+1/−1) lies over the conduction edge, it's a shallow donor as far as this search shows, and any such trap is at most metastable. Its starts had the ion at or beside its site, so that form and level are for an ion that has had no time to diffuse away. Parting into a neutral vacancy and a distant ion is often lower, and is estimated apart, where both were calculated. That adds the vacancy's formation energy to that of the added ion that is its cell's lowest in r²SCAN, with no interaction or barrier. Charge 0 wasn't searched, since all three traps of one electron that we tested gave it to the band in a larger cell. A hop moves the defect by over 1.5 Å, or changes which anions are bonded to each other. It keeps its charge all the way, and in r²SCAN has a barrier back of at least 0.15 eV. Ways on which the charge leaves for a band weren't aimed at, and don't count. A move of under 2.5 Å counts only if the ion both loses a metal and gains one. Changing places with an O was hardly searched. A hop may only cross the void that it's in, and leaving that can take several times as much, so the lowest doesn't show how mobile it is. Its hops were aimed at places between the film's atoms. Most leave its own site vacant, though an O may move in. Those by way of a second vacancy, which may be far lower, weren't searched. A hop's barrier is r²SCAN's highest saddle over the start, with no zero-point energy or correction for images. Where it has several, those within 0.1 eV of that one were tested too, and some lower ones, as where its prefactor is large. Its rate adds the waiting time over any of them that lengthens the wait by a quarter or more in some method. An untested one may still be the slowest. A rate is along that one way, and counts no time in any minimum but the start. A hop's end may fall further. A single hop may be undone, so these aren't the activation energies of diffusion. Climbing-image nudged elastic bands (NEBs) ran towards the likeliest neighbouring minima. A saddle was sought at each hump, and any that converged was relaxed down both sides, until saddles, or NEBs with no hump, joined the two ends, or a few rounds had run. The lowest hops found are given, with each sort of end in turn. Rates are from harmonic transition-state theory with quantum modes and no thermal expansion, times Skodje and Truhlar's tunnelling factor for a parabolic barrier. A prefactor is one saddle's rate divided by exp(−barrier/kT), so it includes the zero-point energy, which the barrier leaves out. Every method's rate has r²SCAN's prefactor, in which any other mode within 15 cm⁻¹ of zero counts as 15. The modes are the whole cell's, at the lower cutoff. Structures and charges are r²SCAN's. A way that was still unjoined after a few rounds of NEBs was dropped, unless those put it under every joined hop, in which case more were run. In, Ga and Zn count as bonded to O, F or N within 2.65, 2.35 and 2.5 Å, and to Cl within 0.35 more. Two anions are bonded within 2.1 Å, or 2.3 with Cl. A metal's count of O leaves out an added O₂. Its bond to O is broken or made if it passes that length by 0.15 Å on both sides.", "film's_making": "The film is modelled by 7 cubic, periodic and stoichiometric cells of 168 atoms, with no surface and no hydrogen of their own. A learned potential cooled each from a melt, at 10 K/ps from 1,900 to 700 K, at no pressure. 1 more of this film's cells was dropped for beginning to crystallise. r²SCAN relaxed the cells to zero pressure, though a cube keeps a shear stress of about 1 GPa, and aged them: it put a vacancy (neutral, and +2) or a proton at each O, or a hydride beside each metal atom, relaxed, undid that and relaxed again, and kept any form that was over 0.04 eV lower with no O–O or metal–metal bond. A wider search can still find lower ones. A sputtered or ALD film isn't made so, and its structure may differ.", "known_errors": "At 14 sites of seven such defects in two compositions, r²SCAN's search was repeated with about twice the starts and paths. Two, of F and Cl in an O's place, found lower starts and hadn't ended. Of the others' 14 lowest barriers, eight stayed within 0.05 eV, and six fell, by 3 to 23%, so a lower hop is often missed. Converged again in cells four times as large, in r²SCAN at the lower cutoff, 13 barriers moved by 0.06 eV (root mean square; 4% of their mean), and one of them by about 20%. Another, which moves 26 atoms, didn't converge there. At the same structures, 94 r²SCAN barriers, none of them O₂'s, differed in VASP by 0.05 eV (root mean square; 4% of their mean), and the oxide ion's by 9%. Against the RPA at the same structures, 131 barriers of F, Cl, N₂ and the oxide ion differed by 8% in r²SCAN, 4% in HSE06, 5% in DD-PBE0 and 14% in HISS (root mean squares, over their mean of 1.3 eV). These defects' prefactors weren't tested, and nor was the harmonic approximation.", "lab_check": "We know of no measured barrier or rate that is surely this defect's, so these values are unchecked.", "cell": {"atoms": "In36 Ga12 Zn24 O96", "side_Å": 13.04, "film's_density_g/cm³": 6.19}, "site": "cell 3, site 82 (In3), an O that was chosen at random, apart from its cell's others", "charges": [{"charge": "+1", "start": {"it_is": "a fluoride ion", "its_anions": [{"atom": "F", "its_metals_(and_how_many_O_each_has)": "In at 2.14 Å (5 O), In at 2.16 Å (5 O), In at 2.26 Å (5 O)", "Bader_charge_e": -0.78}]}, "search": "18 relaxations at neighbouring places, 20 NEBs and 19 saddles, some of which may be the same", "hops": [{"hop": "F moves to another place", "its_move_Å": 3.28, "its_metals": {"kept": "In", "lost": "In2", "gained": "GaZn"}, "from_its_site_at_the_start_and_the_end_Å": [0.1, 3.3], "an_O_ends_within_1_Å_of_where_it_was": true, "saddles_on_the_way": 1, "film's_change": {"furthest_move": "F by 3.28 Å", "move_over_0.5_Å": "1 F, 5 O, 1 Zn and 3 In", "bonds_broken": "7 In–O and 1 Zn–O", "bonds_made": "4 In–O and 4 Zn–O"}, "saddle": {"its_unstable_mode_moves_most": "O", "its_anions": [{"atom": "F", "its_metals_(and_how_many_O_each_has)": "In at 2.07 Å (4 O), In at 2.25 Å (5 O)", "Bader_charge_e": -0.79}], "moving_O's_metals": "In at 2.00 Å (5 O), In at 2.03 Å (5 O)", "atoms_within_3.5_Å_of_the_moving_O_xyz": "O 0.00 0.00 0.00; In 0.13 -0.41 1.95; In -0.05 1.40 -1.46; F 2.07 1.46 -0.70; O 1.32 -1.72 -1.79; Ga 0.31 -2.82 -0.66; O -1.47 0.07 -2.53; O 0.85 -2.59 1.08; In 2.86 -0.46 -0.65; O -1.41 -1.75 2.33; O -1.56 -2.79 -0.65; O -0.04 1.32 3.13", "imaginary_wavenumber_cm⁻¹": 116}, "end": {"it_is": "a fluoride ion", "its_anions": [{"atom": "F", "its_metals_(and_how_many_O_each_has)": "Ga at 1.89 Å (4 O), In at 2.09 Å (5 O), Zn at 2.19 Å (4 O)", "Bader_charge_e": -0.8}]}, "end_over_the_start_eV": {"r²SCAN": 1.32, "HSE06": 1.17, "DD-PBE0": 1.17, "HISS": 1.12, "HSE06, relaxed": 1.17}, "barrier_eV": {"r²SCAN": 2.27, "HSE06": 2.19, "DD-PBE0": 2.2, "HISS": 2.21, "HSE06, relaxed": 2.18}, "barrier's_range_across_methods": {"eV": 0.09, "percent_of_their_mean": 4}, "zero-point_change_eV": 0.01, "rates": {"100 °C": {"prefactor_THz": 1.9, "log10_of_the_rate_per_second": {"r²SCAN": -18.4, "HSE06": -17.3, "DD-PBE0": -17.4, "HISS": -17.6, "HSE06, relaxed": -17.2}, "range_in_decades": 1.2}, "250 °C": {"prefactor_THz": 1.9, "log10_of_the_rate_per_second": {"r²SCAN": -9.6, "HSE06": -8.8, "DD-PBE0": -8.9, "HISS": -9.0, "HSE06, relaxed": -8.7}, "range_in_decades": 0.9}, "400 °C": {"prefactor_THz": 1.9, "log10_of_the_rate_per_second": {"r²SCAN": -4.7, "HSE06": -4.1, "DD-PBE0": -4.2, "HISS": -4.3, "HSE06, relaxed": -4.0}, "range_in_decades": 0.7}}}], "barriers_of_the_other_hops_that_were_found,_in_r²SCAN_at_the_lower_cutoff_eV": [2.68, 2.78, 3.12, 3.75], "notes": ["The search also has a saddle that r²SCAN converged from a structure to which HSE06 had carried a higher one.", "r²SCAN's search also met a minimum 0.26 eV under the start, with the defect 3.4 Å away and 2 of the atoms moved by over 0.5 Å."]}], "note_on_the_runs": "A run of rough relaxations has up to four, with the time of all and the steps of the longest.", "run_times": ["rough r²SCAN relaxations of a search, in our DFT code, 5 runs (168 atoms): 359 to 2,266 s each on 4 vCPUs (AMD EPYC, Intel Xeon).", "rough r²SCAN bands, with their saddles and descents, in our DFT code, 20 runs (168 atoms): 588 to 5,709 s each on 4 vCPUs (AMD EPYC, Intel Xeon).", "r²SCAN saddle search and single point, in our DFT code, 2 runs (168 atoms): 186 to 816 s each on 8 vCPUs (AMD EPYC, Intel Xeon).", "HSE06 saddle search and single point, in our DFT code (168 atoms): 3,264 s on 16 vCPUs (AMD EPYC).", "a rough r²SCAN saddle and its descents, in our DFT code (168 atoms): 819 s on 4 vCPUs (AMD EPYC).", "single points in HSE06, DD-PBE0, HISS, with the search for lower states, in our DFT code, 2 runs (168 atoms): 40 s each on one H100.", "HSE06 saddle search and single point, in our DFT code (168 atoms): 29 s on one H100.", "r²SCAN relaxation and single point, in our DFT code (168 atoms): 156 s on 8 vCPUs (AMD EPYC).", "HSE06 relaxation and single point, in our DFT code (168 atoms): 22 s on one H100.", "the whole cell's rough r²SCAN force constants, by finite differences, in our DFT code, 2 runs (168 atoms): 208 to 255 s each on one H100."]}